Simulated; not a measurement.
{"property": "local vibrational modes of a defect", "host": "α-quartz SiO₂", "formula": "SiO2", "defect": "B on a site of Si paired with C on a site of Si", "symbol": "B_Si–C_Si", "charge": "0", "space_group_of_the_host": "P3_221", "series": ["Local modes of C on a site of Si paired with another defect, in α-quartz SiO₂", "Local modes of B_Si–C_Si in α-quartz SiO₂, by charge", "Local modes of B_Si–C_Si(0) across hosts"], "method": "Every value is calculated by DFT, and not measured, in the plane-wave PAW program VASP 6.6.1, and is in the meta-GGA r²SCAN unless it's under another method's name. The cell has 72 sites, on the lattice of r²SCAN in our DFT code, with one mean-value k-point, a cutoff of 500 eV and the PAW files B_GW, C_GW_new, O_GW_new and Si. Each run began with a rough one in PBEsol. The form and spin that it starts from were the lowest at this charge in HSE06, in a search of many sites, shapes and spins in our DFT code, on an earlier build, in which this charge is stable for some Fermi levels. That leaves out states whose carrier spreads into the host's bands. Such a search misses a lower form in about 4% of cases. r²SCAN relaxed that start, and moved each light atom (C#2 and B#1) by ±0.02 Å along three axes. The other force constants began as the perfect supercell's in r²SCAN, with guessed springs for new bonds. Those that a local mode needs were then calculated, by further moves along it, until at least 95% of it lay along calculated moves. That analysis is by our own code. To compare methods, the screened hybrid HSE06 and the GGAs PBEsol and RPBE were each set to relax the defect in that cell, and to move it there along the highest of those modes, up to three (only the highest of a degenerate set), allowing for a small change in their shape. All keep that one lattice. Each method's own would change its values. There is no dispersion term, spin–orbit coupling, temperature or zero-point expansion of the lattice.", "lab_check": "For modes of heavier atoms, r²SCAN passed a check against 45 measured lines in semiconductors, with none in an oxide. It found no mode for one. Its harmonic values of the rest were 2.0% off on average and 9% at worst, and its changes between defects in one host were 8% off, with the right sign in 269 of the 270 that were over 3%. HSE06 was about 2% off, and PBEsol and RPBE 3 to 4% too low. Over both H and heavier atoms, 45 isotope shifts were 4.6% off. Most of the measured lines were read in abstracts, reviews and tables, and no mode in a gap of the host's bands was among them.", "known_error": "In 95 defects in oxides, nitrides and other crystals with wide gaps, a cell of about twice this size changed local modes by 0.5% on average and 2.6% at most, but for one that relaxed otherwise. A 2×2×2 k-mesh changed those of about 120 defects by 0.2% on average and 3% at most. Harder PAW files at 950 eV changed 115 defects' modes by 0.5% on average and 7% at most. Moving every atom changed three defects' by at most 0.2%. A mode near a band's edge can count as local in one cell and not in another, and one can be missed if it's weakly localised, above all in a gap, or if it lies mostly on a displaced neighbour. Under 1,000 cm⁻¹ HSE06's values, which come from its forces, are now and then rough. ", "definitions": "A local mode here lies outside the perfect crystal's phonon bands (over 1% above their top, or in a gap and 2.5% clear of them), and has at least 30% of its kinetic energy on the light atoms and their neighbours. The defect's other atoms may have modes of their own, which are given apart, and only where they were calculated and lie over 2% above the bands. The point group is that of the atoms within about 3 Å of the defect, to 0.05 Å. Modes that it makes degenerate are given as one, at their mean, since the cell's shape and its k-points can split them, and can lower the point group too. Wavenumbers are harmonic unless they're called anharmonic, and are for each element's commonest isotope. Whether a mode shows in infrared absorption or Raman scattering isn't calculated. A light atom's force constants and own wavenumbers are with every other atom held, along its three principal axes, and aren't lines of a spectrum. Its quartiles are those of the wavenumbers among which its kinetic energy along that axis is shared once all atoms move. Inside the host's bands these are rough, since they rest mostly on the perfect crystal's force constants, and are no sharp lines. A small v is a vacancy.", "notes": ["In the run with a net spin of 3 μB the energy stopped changing before the density was self-consistent, so that energy is rough."], "structure_in_r²SCAN": {"shape": "One B lies 0.57 Å from a 4-fold site of Si, with 3 O at 1.36 to 1.38 Å. One C lies 0.78 Å from a 4-fold site of Si, with 3 O at 1.20 to 1.34 Å. Those two atoms are 3.77 Å apart.", "point_group": "C1", "atoms_Å": {"B#1": "0.000 0.000 0.000", "C#2": "0.750 -2.377 -2.823", "O#3": "0.209 -1.534 -2.164", "O#4": "0.303 -3.639 -2.878", "O#5": "1.853 -2.179 -3.564", "O#6": "1.335 -0.093 0.260", "O#7": "-0.417 0.963 -0.871", "O#8": "-0.892 -0.777 0.702", "Si#9": "-1.322 1.517 -2.077", "Si#10": "2.382 -0.652 1.353", "Si#11": "-2.358 -0.611 1.364", "O#12": "2.193 -3.222 -0.829"}, "largest_force_left_eV/Å": 0.01}, "electrons_in_r²SCAN": {"net_spin_μB": 1, "moments_in_the_atoms'_spheres_μB": {"O#12": 0.76}, "least_gap_within_one_spin_at_the_k_point_eV": 1.4, "energies_of_other_net_spins_above_it_unrelaxed_eV": {"3 μB": 6.16}}, "top_of_the_host's_phonon_bands_in_r²SCAN": "1226 cm⁻¹, from the force constants of a perfect cell of 144 sites. Those lack the long-range field of the longest longitudinal optical waves, which may lie higher, or in a gap. Without that field a gap among the optical bands can also close, and a mode in it then isn't listed.", "local_modes": [{"r²SCAN_wavenumber_cm⁻¹": 1785, "degeneracy": 1, "lies": "46% above the host's phonon bands", "motion": "It mainly stretches O#3–C#2.", "shares_of_its_kinetic_energy": {"C#2": 0.64, "O#3": 0.35}, "moves_for_a_longest_of_1": {"C#2": "0.45 -0.69 -0.56", "O#3": "-0.29 0.45 0.36", "O#5": "-0.05 0.03 0.04"}, "changes_of_bonds_with_those_moves": {"C#2–O#3": 1.64, "C#2–O#4": -0.57, "C#2–O#5": -0.63}, "direction_of_C#2's_move": "56° from the c axis", "isotopes_in_r²SCAN": [{"change": "¹³C in place of ¹²C at C#2", "wavenumber_cm⁻¹": 1740, "shift_cm⁻¹": -44.3}, {"change": "¹⁸O in place of ¹⁶O at O#3", "wavenumber_cm⁻¹": 1750, "shift_cm⁻¹": -34.6}], "by_method_cm⁻¹": {"r²SCAN": 1785, "HSE06": 1842, "PBEsol": 1701, "RPBE": 1720}, "methods'_range_as_%_of_their_mean": 8.0}, {"r²SCAN_wavenumber_cm⁻¹": 1367, "degeneracy": 1, "lies": "11% above the host's phonon bands", "shares_of_its_kinetic_energy": {"B#1": 0.54, "O#7": 0.2, "O#6": 0.14}, "moves_for_a_longest_of_1": {"B#1": "0.74 -0.45 0.51", "O#6": "-0.39 0.06 -0.14", "O#7": "-0.20 0.31 -0.35"}, "changes_of_bonds_with_those_moves": {"B#1–O#6": -1.26, "B#1–O#7": 1.37}, "direction_of_B#1's_move": "60° from the c axis", "isotopes_in_r²SCAN": [{"change": "¹⁰B in place of ¹¹B at B#1", "wavenumber_cm⁻¹": 1404, "shift_cm⁻¹": 37.7}], "by_method_cm⁻¹": {"r²SCAN": 1367, "HSE06": 1392, "PBEsol": 1351, "RPBE": 1323}, "methods'_range_as_%_of_their_mean": 5.1}, {"r²SCAN_wavenumber_cm⁻¹": 1341, "degeneracy": 1, "lies": "9% above the host's phonon bands", "shares_of_its_kinetic_energy": {"B#1": 0.51, "O#8": 0.13, "O#6": 0.12, "O#7": 0.12}, "moves_for_a_longest_of_1": {"B#1": "0.70 0.54 -0.47", "O#6": "-0.38 0.05 -0.12", "O#7": "0.14 -0.24 0.28", "O#8": "-0.31 -0.18 0.21"}, "changes_of_bonds_with_those_moves": {"B#1–O#6": -0.96, "B#1–O#7": -0.86, "B#1–O#8": 1.41}, "direction_of_B#1's_move": "62° from the c axis", "isotopes_in_r²SCAN": [{"change": "¹⁰B in place of ¹¹B at B#1", "wavenumber_cm⁻¹": 1376, "shift_cm⁻¹": 34.8}], "by_method_cm⁻¹": {"r²SCAN": 1341, "HSE06": 1369, "PBEsol": 1330, "RPBE": 1304}, "methods'_range_as_%_of_their_mean": 4.9}, {"r²SCAN_wavenumber_cm⁻¹": 1269, "degeneracy": 1, "lies": "3% above the host's phonon bands, but so near them that the longest longitudinal optical waves, which the cell lacks, may reach it", "shares_of_its_kinetic_energy": {"C#2": 0.47, "O#4": 0.14, "O#5": 0.08}, "moves_for_a_longest_of_1": {"C#2": "0.66 0.69 -0.28", "O#3": "-0.07 -0.03 0.05", "O#4": "-0.17 -0.43 -0.07", "O#5": "-0.28 -0.13 0.17"}, "changes_of_bonds_with_those_moves": {"C#2–O#4": 1.33, "C#2–O#5": -1.14}, "direction_of_C#2's_move": "74° from the c axis", "isotopes_in_r²SCAN": [{"change": "¹³C in place of ¹²C at C#2", "wavenumber_cm⁻¹": 1247, "shift_cm⁻¹": -21.4}]}, {"r²SCAN_wavenumber_cm⁻¹": 937, "degeneracy": 1, "lies": "in the gap between the host's phonon bands, from 861 to 1062 cm⁻¹", "shares_of_its_kinetic_energy": {"O#8": 0.27, "Si#11": 0.24, "B#1": 0.17, "O#7": 0.09, "Si#9": 0.09, "O#6": 0.05}, "moves_for_a_longest_of_1": {"B#1": "0.40 0.67 -0.54", "O#6": "0.00 -0.28 0.34", "O#7": "-0.43 0.09 -0.39", "O#8": "0.91 -0.21 -0.35", "Si#9": "0.24 -0.15 0.33", "Si#10": "-0.10 0.10 -0.13", "Si#11": "-0.64 0.07 0.30"}, "changes_of_bonds_with_those_moves": {"B#1–O#6": -0.16, "B#1–O#7": -0.26, "B#1–O#8": 0.27}, "isotopes_in_r²SCAN": [{"change": "¹⁰B in place of ¹¹B at B#1", "wavenumber_cm⁻¹": 944, "shift_cm⁻¹": 7.1}]}, {"r²SCAN_wavenumber_cm⁻¹": 915, "degeneracy": 1, "lies": "in the gap between the host's phonon bands, from 861 to 1062 cm⁻¹", "shares_of_its_kinetic_energy": {"Si#10": 0.27, "O#6": 0.21, "B#1": 0.17, "Si#9": 0.14, "O#7": 0.1}, "moves_for_a_longest_of_1": {"B#1": "-0.84 0.36 -0.39", "O#6": "-0.57 0.30 -0.66", "O#7": "-0.25 0.26 -0.54", "O#8": "-0.04 -0.12 0.19", "Si#9": "0.30 -0.22 0.43", "Si#10": "0.53 -0.27 0.51", "Si#11": "0.13 0.02 -0.08"}, "changes_of_bonds_with_those_moves": {"B#1–O#6": 0.23, "B#1–O#7": -0.17}, "isotopes_in_r²SCAN": [{"change": "¹⁰B in place of ¹¹B at B#1", "wavenumber_cm⁻¹": 921, "shift_cm⁻¹": 7.0}]}], "light_atoms_in_r²SCAN": [{"atom": "C#2", "neighbours_Å": {"O#3": 1.199, "O#4": 1.341, "O#5": 1.343}, "principal_axes": [{"axis": "0.44 -0.70 -0.56", "force_constant_eV/Å²": 94.9, "own_wavenumber_cm⁻¹": 1467, "quartiles_cm⁻¹": [710, 1780, 1780]}, {"axis": "-0.68 -0.67 0.31", "force_constant_eV/Å²": 50.3, "own_wavenumber_cm⁻¹": 1067, "quartiles_cm⁻¹": [880, 1170, 1270]}, {"axis": "0.59 -0.25 0.77", "force_constant_eV/Å²": 21.2, "own_wavenumber_cm⁻¹": 693, "quartiles_cm⁻¹": [730, 770, 770]}]}, {"atom": "B#1", "neighbours_Å": {"O#6": 1.363, "O#7": 1.364, "O#8": 1.375}, "principal_axes": [{"axis": "0.83 -0.36 0.42", "force_constant_eV/Å²": 52.9, "own_wavenumber_cm⁻¹": 1144, "quartiles_cm⁻¹": [910, 1370, 1370]}, {"axis": "-0.55 -0.62 0.56", "force_constant_eV/Å²": 49.5, "own_wavenumber_cm⁻¹": 1106, "quartiles_cm⁻¹": [940, 1340, 1340]}, {"axis": "0.06 -0.70 -0.71", "force_constant_eV/Å²": 13.4, "own_wavenumber_cm⁻¹": 576, "quartiles_cm⁻¹": [460, 640, 650]}]}], "bonds_by_method_Å": {"C#2–O#3": {"r²SCAN": 1.199, "HSE06": 1.194, "PBEsol": 1.208, "RPBE": 1.209}, "mean from B#1 to O#6, O#7 and O#8": {"r²SCAN": 1.368, "HSE06": 1.363, "PBEsol": 1.372, "RPBE": 1.379}}, "host_crystal": {"primitive_cell_Å": ["4.9192 0.0000 0.0000", "-2.4596 4.2602 0.0000", "0.0000 0.0000 5.4160"], "supercell_matrices": {"72 sites": [[-1, -2, -1], [1, 2, -1], [2, 0, -1]]}}, "run_times": ["r²SCAN relaxation, force constants and local modes, in VASP, in the small cell (72 atoms): 9,393 s on 16 vCPUs (AMD EPYC).", "HSE06 relaxation and displacements, in VASP, in the small cell, begun again by direct minimisation as density mixing had failed (72 atoms): 12,119 s on 32 vCPUs (AMD EPYC).", "PBEsol relaxation and displacements, in VASP, in the small cell (72 atoms): 2,679 s on 16 vCPUs (AMD EPYC).", "RPBE relaxation and displacements, in VASP, in the small cell (72 atoms): 2,510 s on 16 vCPUs (AMD EPYC).", "r²SCAN single point at another spin, in VASP, in the small cell (72 atoms): 303 s on 16 vCPUs (AMD EPYC)."]}